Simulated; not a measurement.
{"series": "Adsorption of the compounds SiX4 on Si(100)-(2×1), with one Cl on each dimer atom", "what_changes": "the ligands", "about": "These values are gathered from the members' own records, and the series may have further members that aren't given here. A pair of members is compared in the methods that have both. The methods disagree on it if two put it in opposite orders, each by more than any stated margin, and it's otherwise too close to tell if one is within that margin. Signs are counted likewise. A percentage is null where the mean size is within the margin. Agreement between methods doesn't show that they're right.", "quantities": [{"quantity": "adsorption energy, in eV", "methods_and_checks": ["Plane-wave PAW DFT, with one adsorbate in a periodic slab's cell. A learned potential proposed the poses, r²SCAN+rVV10 relaxed the best, and the other functionals took its lowest structure, which they relaxed again on metals and left as it was elsewhere, so another form may be lower in them. Each value is for the lowest structure found in which the adsorbate stays whole, counted from the clean slab and the free adsorbate, and is negative for binding. A member that reacted in every start, or in effect in its lowest structure, is missing. Reactions weren't searched for and no barrier was calculated, so a member with no remark on a lower product may be only metastable too. Members can also differ in their cell, as each one's coverage shows, and unlike surfaces in their slab's thickness and in how fully they're ended."], "members": [{"member": "SiH4", "note": "0.8 per nm²; no bond to the surface; its class is unchecked against measurements", "r²SCAN+rVV10": -0.13, "rev-vdW-DF2": -0.13, "RPBE-D3": -0.14, "HSE06-D3": -0.18, "ωB97M-V": -0.16}, {"member": "SiF4", "note": "0.8 per nm²; no bond to the surface; its class is unchecked against measurements", "r²SCAN+rVV10": -0.18, "rev-vdW-DF2": -0.13, "RPBE-D3": -0.13, "HSE06-D3": -0.18, "ωB97M-V": -0.17}, {"member": "SiCl4", "note": "0.8 per nm²; no bond to the surface; its class is unchecked against measurements", "r²SCAN+rVV10": -0.28, "rev-vdW-DF2": -0.26, "RPBE-D3": -0.25, "HSE06-D3": -0.36, "ωB97M-V": -0.32}, {"member": "SiBr4", "note": "0.8 per nm²; no bond to the surface; its class is unchecked against measurements", "r²SCAN+rVV10": -0.34, "rev-vdW-DF2": -0.3, "RPBE-D3": -0.31, "HSE06-D3": -0.46, "ωB97M-V": -0.39}, {"member": "SiI4", "note": "0.8 per nm²; no bond to the surface; its class is unchecked against measurements", "r²SCAN+rVV10": -0.42, "rev-vdW-DF2": -0.38, "RPBE-D3": -0.39, "HSE06-D3": -0.6, "ωB97M-V": -0.5}, {"member": "SiMe4", "note": "0.8 per nm²; no bond to the surface; its class is unchecked against measurements", "r²SCAN+rVV10": -0.29, "rev-vdW-DF2": -0.27, "RPBE-D3": -0.29, "HSE06-D3": -0.33, "ωB97M-V": -0.33}, {"member": "Si(OEt)4", "note": "0.8 per nm²; no bond to the surface; its class is unchecked against measurements", "r²SCAN+rVV10": -0.58, "rev-vdW-DF2": -0.52, "RPBE-D3": -0.53, "HSE06-D3": -0.61, "ωB97M-V": -0.66}], "agreement": {"margin": 0.05, "all methods": {"on_each_member's_sign": {"agree": 7, "disagree": 0}, "on_each_pair's_order": {"agree": 16, "disagree": 0, "too_close_to_tell": 5}}, "rev-vdW-DF2 against r²SCAN+rVV10": {"on_each_member's_sign": {"agree": 7, "disagree": 0}, "on_each_pair's_order": {"agree": 17, "disagree": 0, "too_close_to_tell": 4}, "mean_difference": 0.0329, "mean_absolute_difference_as_percent_of_the_mean_size": 10.4, "mean_absolute_difference_in_changes_between_members_as_percent_of_their_mean_size": 13.8}, "RPBE-D3 against r²SCAN+rVV10": {"on_each_member's_sign": {"agree": 7, "disagree": 0}, "on_each_pair's_order": {"agree": 18, "disagree": 0, "too_close_to_tell": 3}, "mean_difference": 0.0257, "mean_absolute_difference_as_percent_of_the_mean_size": 9.0, "mean_absolute_difference_in_changes_between_members_as_percent_of_their_mean_size": 14.8}, "HSE06-D3 against r²SCAN+rVV10": {"on_each_member's_sign": {"agree": 7, "disagree": 0}, "on_each_pair's_order": {"agree": 17, "disagree": 0, "too_close_to_tell": 4}, "mean_difference": -0.0714, "mean_absolute_difference_as_percent_of_the_mean_size": 22.5, "mean_absolute_difference_in_changes_between_members_as_percent_of_their_mean_size": 40.2}, "ωB97M-V against r²SCAN+rVV10": {"on_each_member's_sign": {"agree": 7, "disagree": 0}, "on_each_pair's_order": {"agree": 18, "disagree": 0, "too_close_to_tell": 3}, "mean_difference": -0.0443, "mean_absolute_difference_as_percent_of_the_mean_size": 14.9, "mean_absolute_difference_in_changes_between_members_as_percent_of_their_mean_size": 20.1}}}]}